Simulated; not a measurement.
{"formula": "Mn6Ga5", "space_group": "C2/m", "property": "plasma frequency and Fermi velocity", "method": {"name": "r²SCAN", "program": "The DFT code and BoltzTraP2 26.3.1", "known_error": "In our tests on 28 metals, its plasma frequencies missed the measured ones by 13% in the median and were mostly too high, most of all in the magnets Fe and FeSn, at 1.7 and 2.6 times the measured."}, "notes": ["BoltzTraP2 interpolated the bands from 1363 irreducible k-points. The sums over the Fermi surface are at 300 K, without spin–orbit coupling. The plasma frequency is Drude's, unscreened. All electrons are taken to have one mean free path λ, which isn't calculated. Correlations that make electrons heavier are left out.", "These are the figures of the magnetic order that is given, and can change much with that order.", "The remaining notes are on the crystal's structure and ground state.", "r²SCAN can give a metal moments that are too large, or that the real one lacks, and can choose the wrong order.", "r²SCAN's large moments on Mn made several metals' volumes over 5% too large in our tests."], "caution": "The crystal's structure or ground state is in some doubt; see the notes after the results.", "structure": {"cell": {"a": 10.515, "b": 8.22, "c": 7.983, "beta": 109.29}, "sites": [["Mn", "4e", 0.25, 0.25, 0], ["Mn", "4g", 0, 0.2176, 0], ["Mn", "4i", 0.1031, 0, 0.8072], ["Mn", "4i", 0.3718, 0, 0.4895], ["Mn", "8j", 0.2127, 0.2732, 0.326], ["Ga", "4i", 0.1206, 0, 0.4768], ["Ga", "4i", 0.1811, 0, 0.1566], ["Ga", "4i", 0.3705, 0, 0.9229], ["Ga", "8j", 0.0453, 0.2988, 0.7044]], "relaxed_in": "r²SCAN", "starting_structure": "a guess, made by putting other elements into another crystal's structure, and relaxing or resizing it with learned potentials"}, "values": {"plasma_frequency_eV": 1.48, "rms_fermi_velocity_1e5_m_per_s": 1.52, "resistivity_times_mean_free_path_1e-16_ohm_m2": 37.3, "lowest_plasma_frequency_eV": 1.43, "highest_plasma_frequency_eV": 1.53, "resistivity_times_mean_free_path_along_best_axis_1e-16_ohm_m2": 35.4, "resistivity_times_mean_free_path_along_worst_axis_1e-16_ohm_m2": 39.6, "spin_polarisation_of_current_percent": 8}, "ground_state": {"method": "r²SCAN", "program": "dft", "energy_above_hull_meV_per_atom": 56, "magnetic_order": "ferrimagnetic"}, "notes_on_the_results": {"notes": ["The plasma frequency is 1.53 eV at 3° from the normal to the bc plane, 1.49 along b and 1.43 at 3° from c, with a root mean square of 1.48.", "The resistivity times λ is 35.4 × 10⁻¹⁶ Ω m² at 4° from the normal to the bc plane, 37.1 along b and 39.6 at 4° from c, with a harmonic mean of 37.3.", "The mean plasma frequency is 1.09 eV for the majority spin and 1.01 eV for the minority spin, which add in squares. In these sums the two spins have 0.23 and 0.30 states per eV and atom, with root-mean-square velocities of 1.69 and 1.38 × 10⁵ m/s. With one relaxation time, the current's spin polarisation is 8%, in favour of the majority spin.", "The remaining notes are on the crystal's structure and ground state.", "Another structure of this formula, one built by analogy with a form of V₆Ga₅, in space group P6_3/mmc, lies 19 meV per atom below the crystal.", "A non-collinear magnetic order, of which none was calculated, is likely to be lower.", "In its magnetic order, a distortion shifts atoms by up to 0.09 Å, which is averaged out in the structure that is given."]}, "run_times": {"this_property": ["r²SCAN single point with band energies, 11 runs (22 atoms, 288 k-points, spin-polarised): from 1.9 min (bands at 72 k-points) to 5.0 min (bands at 320 k-points) on 16 vCPUs (AMD EPYC), summing to 39 min.", "BoltzTraP2, band interpolation and Boltzmann transport, 4 runs (22 atoms, 17 bands): from 5 s (72 irreducible k-points) to 12 s (1,363 irreducible k-points) on 4 vCPUs (AMD EPYC), summing to 30 s.", "Together these used 10 vCPU-hours."]}}